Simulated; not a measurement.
{"film": "amorphous InGaZnO₄", "defect": "one H in an oxygen vacancy", "series": "Single H atoms in oxygen vacancies in amorphous InGaZnO₄, from site to site", "method": "Plane-wave PAW DFT in our DFT code, at the one k-point (¼, ¼, ¼) and at the film's own fixed lattice. r²SCAN found the structures, with the middle of a smooth cutoff at 330 eV in the searches and then at 540 eV. HSE06, DD-PBE0 and HISS are single points at those structures, at 510 eV. DD-PBE0 has 1/ε∞ = 0.276 of exact exchange, by the film's calculated ε∞, and HISS is a double range-separated hybrid. An even number of electrons was relaxed without spin, and then tested for a lower magnetic state in r²SCAN, but in the hybrids only at saddles with a narrow gap. \"HSE06, relaxed\" is no single point, but has each structure converged again in HSE06. At each charge DFT relaxed starting structures about the site, and for a full shell that stayed there a learned potential proposed more. The lowest form at the site was taken, which needn't be the lowest in the cell. Where hops were searched, it then settled, step by step, into any lower minimum that it reaches with its electrons kept, either over less than 0.2 eV or, if that minimum is no hop away, by a way no higher than its lowest hop. Values are for the settled form unless they say otherwise. Only forms with the H on metal were searched, and a hydroxyl beside trapped electrons may lie lower. Further electrons count as the defect's if a metal within 4.2 Å of the H has a good share of them, so their trap may be a new bond beside it. Some starts at −1 moved metals or an O by 1 to 3 Å to make room for one, and how fast such a form arises is unknown. The learned potential followed up only the first round of those starts, and only where that gave a new or lower form. A hop moves an O or H by over 1.5 Å to another site, or changes what an H is bonded to. It keeps any trapped electrons at every minimum and saddle on its way, and in r²SCAN has a barrier back of at least 0.15 eV. Its barrier is r²SCAN's highest saddle over the start, with no zero-point energy or correction for images. Where it has several, those within 0.1 eV of that one were tested too, and some lower ones, as where its prefactor is large. Its rate adds the waiting time over any of them that lengthens the wait by a quarter or more in some method. An untested one may still be the slowest. A rate is along that one way, and counts no time in any minimum but the start. A hop's end may fall further. A single hop may be undone, so these aren't the activation energies of diffusion. Climbing-image nudged elastic bands (NEBs) ran towards the likeliest neighbouring minima. A saddle was sought at each hump, and any that converged was relaxed down both sides, until saddles, or NEBs with no hump, joined the two ends, or a few rounds had run. The lowest hops found are given, with each sort of end in turn. Rates are from harmonic transition-state theory with quantum modes and no thermal expansion, times Skodje and Truhlar's tunnelling factor for a parabolic barrier. A prefactor is one saddle's rate divided by exp(−barrier/kT), so it includes the zero-point energy, which the barrier leaves out. Every method's rate has r²SCAN's prefactor, in which any other mode within 15 cm⁻¹ of zero counts as 15. The modes are the whole cell's, at the lower cutoff. Structures and charges are r²SCAN's. In, Ga and Zn count as bonded to O within 2.65, 2.35 and 2.5 Å, and to H within 2.45, 2.2 and 2.25. A bond to O is broken or made if it passes that by 0.15 Å on both sides. Coordinates are in Å from the O, the vacant site, the H or the middle of two H.", "film's_making": "The film is modelled by 8 cubic, periodic and stoichiometric cells of 168 atoms, with no surface and no hydrogen of their own. A learned potential cooled each from a melt, at 10 K/ps from 1,900 to 700 K, at no pressure. r²SCAN relaxed the cells to zero pressure, though a cube keeps a shear stress of about 1 GPa, and aged them: it put a vacancy (neutral, and +2) or a proton at each O, or a hydride beside each metal atom, relaxed, undid that and relaxed again, and kept any form that was over 0.04 eV lower with no O–O or metal–metal bond. A wider search can still find lower ones. A sputtered or ALD film isn't made so, and its structure may differ.", "known_errors": "At 34 sites r²SCAN's search was repeated with twice the effort and another seed. Of their 50 lowest barriers, 37 stayed within 0.05 eV. The rest moved by a median of 24%, and three several-fold, mostly as the defect began in another form. At the full cutoff and with opposite finite differences, 12 hops' r²SCAN prefactors moved by 0.08 of a decade (root mean square; 20%), but the harmonic approximation itself wasn't tested. Converged again in cells eight times as large, in r²SCAN at the lower cutoff, 61 barriers moved by 0.10 eV (root mean square; 12% of their mean), and most where the defect rearranges the film widely. Nine more had saddles whose filled level lay over r²SCAN's conduction edge or within 0.3 eV of it, and at least four of those ionised. Even with their electrons kept at the defect, the nine fell by 25% on average (17% in HSE06 at those structures), and two by over 75%. At the same structures, 31 r²SCAN barriers differed in VASP by 0.05 eV (root mean square; 6%). Against the RPA at the same structures, 36 barriers of defects with H were on average 12% lower in r²SCAN, and 7 to 8% in HSE06 and DD-PBE0, while HISS's scattered by 12%. For 24 of bare vacancies, the root mean square difference was 5% in HSE06 and DD-PBE0, 10% in r²SCAN and 14% in HISS.", "lab_check": "We found no measured barrier or rate that is known to be this defect's, so these values are unchecked. Models of films' anneals and transistors' drift that were built on like calculations have missed their tests against measurements.", "cell": {"atoms": "In24 Ga24 Zn24 O96", "side_Å": 12.93, "film's_density_g/cm³": 5.84}, "site": "cell 2, site 134 (In3Zn), an O that was chosen at random, apart from its cell's others", "charges": [{"charge": "+1", "start": {"vacant_O_site_in_the_perfect_film": {"its_metals_(and_how_many_O_each_has)": "Zn at 2.00 Å (4 O), In at 2.11 Å (6 O), In at 2.15 Å (5 O), In at 2.35 Å (5 O)", "Bader_charge_e": -1.28, "electron's_potential_energy_over_the_mean_at_O_eV": 0.31}, "hydrogen_is": "H on metal", "hydrogen": [{"nearest_O_Å": 2.496, "its_metals": "Zn at 1.72 Å (4 O), In at 1.94 Å (5 O)", "Bader_charge_e": -0.45}]}, "search": "36 relaxations at neighbouring places, 18 NEBs and 26 saddles", "ionising": "It can give electrons to the conduction band, as it becomes a hydroxyl. In r²SCAN the lowest such way found has its top 1.16 eV over the start. That is only an upper bound, and has no rate, since the band lies well over its true edge at this k-point.", "hops": [{"hop": "H moves among the metals", "saddles_on_the_way": 2, "H_moves_Å": [3.97], "film's_change": {"furthest_move": "O by 1.31 Å", "move_over_0.5_Å": "2 O, 2 In and 2 Zn", "bonds_broken": "1 In–O and 3 Ga–O", "bonds_made": "1 In–O and 2 Zn–O"}, "saddle": {"its_unstable_mode_moves_most": "H", "hydrogen": [{"nearest_O_Å": 2.087, "its_metals": "In at 1.69 Å (3 O), Zn at 2.05 Å (4 O)", "Bader_charge_e": -0.28}], "atoms_within_3.5_Å_of_the_moving_H_xyz": "H 0.00 0.00 0.00; In -1.67 -0.24 -0.06; Zn 1.93 0.66 -0.22; O 1.65 -1.20 0.44; O 1.05 2.32 -0.86; O -1.51 0.74 -2.15; Ga 1.04 -1.44 2.12; O -0.83 -1.37 2.36; Zn 1.66 -2.12 -1.21; O -2.47 1.03 1.43; O 0.02 -2.20 -2.31; Zn -0.16 2.23 -2.32; O 2.73 -0.31 -1.79", "imaginary_wavenumber_cm⁻¹": 97}, "end": {"hydrogen_is": "H on metal", "hydrogen": [{"nearest_O_Å": 2.607, "its_metals": "In at 1.77 Å (4 O), In at 2.15 Å (5 O)", "Bader_charge_e": -0.38}]}, "end_over_the_start_eV": {"r²SCAN": 0.16, "HSE06": 0.09, "DD-PBE0": 0.08, "HISS": 0.05}, "barrier_eV": {"r²SCAN": 0.74, "HSE06": 0.71, "DD-PBE0": 0.71, "HISS": 0.71}, "barrier's_range_across_methods": {"eV": 0.03, "percent_of_their_mean": 5}, "zero-point_change_eV": -0.01, "rates": {"100 °C": {"prefactor_THz": 8.3, "log10_of_the_rate_per_second": {"r²SCAN": 2.9, "HSE06": 3.4, "DD-PBE0": 3.4, "HISS": 3.4}, "range_in_decades": 0.5, "H's_rate_over_D's": 1.1}, "250 °C": {"prefactor_THz": 8.7, "log10_of_the_rate_per_second": {"r²SCAN": 5.8, "HSE06": 6.1, "DD-PBE0": 6.1, "HISS": 6.1}, "range_in_decades": 0.3, "H's_rate_over_D's": 1.1}, "400 °C": {"prefactor_THz": 9.0, "log10_of_the_rate_per_second": {"r²SCAN": 7.4, "HSE06": 7.7, "DD-PBE0": 7.7, "HISS": 7.7}, "range_in_decades": 0.3, "H's_rate_over_D's": 1.1}}}, {"hop": "H moves among the metals", "saddles_on_the_way": 1, "H_moves_Å": [3.45], "film's_change": {"furthest_move": "In by 1.01 Å", "move_over_0.5_Å": "1 In, 1 O, 1 Zn and 1 Ga", "bonds_broken": "1 In–O, 1 Ga–O and 1 Zn–O", "bonds_made": "2 Zn–O"}, "saddle": {"its_unstable_mode_moves_most": "H", "hydrogen": [{"nearest_O_Å": 2.265, "its_metals": "In at 1.72 Å (4 O)", "Bader_charge_e": -0.31}], "atoms_within_3.5_Å_of_the_moving_H_xyz": "H 0.00 0.00 0.00; In 0.81 1.16 -0.98; O -1.59 -1.48 -0.62; O -0.01 -0.81 2.15; O 2.34 0.84 0.71; O -0.78 0.75 -2.42; Ga -2.36 -0.08 -1.60; In 2.06 -0.81 1.96; In -1.32 -2.28 1.56; In -0.25 -2.56 -1.81; O 1.99 0.39 -2.67; O 1.16 3.19 -0.63", "imaginary_wavenumber_cm⁻¹": 349}, "end": {"hydrogen_is": "H on metal", "hydrogen": [{"nearest_O_Å": 2.681, "its_metals": "In at 1.79 Å (4 O), Zn at 2.24 Å (4 O)", "Bader_charge_e": -0.39}]}, "end_over_the_start_eV": {"r²SCAN": 0.68, "HSE06": 0.61, "DD-PBE0": 0.61, "HISS": 0.63}, "barrier_eV": {"r²SCAN": 0.96, "HSE06": 0.81, "DD-PBE0": 0.79, "HISS": 0.74}, "barrier's_range_across_methods": {"eV": 0.22, "percent_of_their_mean": 27}, "zero-point_change_eV": 0.03, "rates": {"100 °C": {"prefactor_THz": 1.7, "log10_of_the_rate_per_second": {"r²SCAN": -0.8, "HSE06": 1.3, "DD-PBE0": 1.5, "HISS": 2.2}, "range_in_decades": 3.0, "H's_rate_over_D's": 1.4}, "250 °C": {"prefactor_THz": 2.0, "log10_of_the_rate_per_second": {"r²SCAN": 3.0, "HSE06": 4.5, "DD-PBE0": 4.7, "HISS": 5.1}, "range_in_decades": 2.1, "H's_rate_over_D's": 1.3}, "400 °C": {"prefactor_THz": 2.2, "log10_of_the_rate_per_second": {"r²SCAN": 5.1, "HSE06": 6.3, "DD-PBE0": 6.4, "HISS": 6.8}, "range_in_decades": 1.7, "H's_rate_over_D's": 1.3}}}, {"hop": "from H on metal to a hydroxyl", "saddles_on_the_way": 1, "H_moves_Å": [2.28], "film's_change": {"furthest_move": "O by 0.77 Å", "move_over_0.5_Å": "1 O", "bonds_broken": "1 In–O and 1 Zn–O", "bonds_made": "1 In–O"}, "saddle": {"its_unstable_mode_moves_most": "H", "hydrogen": [{"nearest_O_Å": 1.496, "its_metals": "Zn at 1.75 Å (3 O), In at 1.87 Å (3 O)", "Bader_charge_e": -0.14}], "atoms_within_3.5_Å_of_the_moving_H_xyz": "H 0.00 0.00 0.00; O 0.25 -1.45 0.25; Zn 1.05 1.22 -0.68; In -1.86 0.17 -0.13; Ga 0.27 -1.37 2.05; O 1.84 -0.19 -1.88; Zn 0.87 -2.08 -1.40; O -1.56 -1.02 2.26; O 2.63 1.68 0.33; O 1.21 -0.02 2.91; O -2.17 0.87 -2.24; O 0.45 2.97 -1.48; O -0.74 -2.16 -2.55", "imaginary_wavenumber_cm⁻¹": 1088}, "end": {"hydrogen_is": "a hydroxyl", "hydrogen": [{"nearest_O_Å": 0.98, "next_O_Å": 2.43, "between_those_O_Å": 2.89, "nearest_O's_metals": "Ga at 1.86 Å (4 O), Zn at 1.99 Å (4 O)", "Bader_charge_e": 0.48}], "trapped_electrons": {"of_the_highest_filled_level": "In with 3 O has 21% (and gains 0.74 e), Zn with 3 O has 15% (and gains 0.38 e)", "closest_of_those_metals": "In–Zn at 2.83 Å, against 3.08 in the perfect film"}}, "end_over_the_start_eV": {"r²SCAN": 0.3, "HSE06": 0.24, "DD-PBE0": 0.26, "HISS": 0.39}, "barrier_eV": {"r²SCAN": 1.22, "HSE06": 1.29, "DD-PBE0": 1.32, "HISS": 1.47}, "barrier's_range_across_methods": {"eV": 0.25, "percent_of_their_mean": 19}, "zero-point_change_eV": -0.07, "rates": {"100 °C": {"prefactor_THz": 140.0, "log10_of_the_rate_per_second": {"r²SCAN": -2.3, "HSE06": -3.3, "DD-PBE0": -3.8, "HISS": -5.7}, "range_in_decades": 3.3, "H's_rate_over_D's": 2.6}, "250 °C": {"prefactor_THz": 66.0, "log10_of_the_rate_per_second": {"r²SCAN": 2.1, "HSE06": 1.4, "DD-PBE0": 1.1, "HISS": -0.3}, "range_in_decades": 2.4, "H's_rate_over_D's": 1.9}, "400 °C": {"prefactor_THz": 50.0, "log10_of_the_rate_per_second": {"r²SCAN": 4.6, "HSE06": 4.0, "DD-PBE0": 3.8, "HISS": 2.7}, "range_in_decades": 1.8, "H's_rate_over_D's": 1.6}}}], "notes": ["At the start, relaxing in HSE06 led to another structure, with a move of 0.6 Å, so that has no value."]}], "note_on_the_runs": "A run of rough relaxations has up to four, with the time of all and the steps of the longest.", "run_times": ["rough r²SCAN relaxations of a search, in our DFT code, 9 runs (168 atoms): 291 to 475 s each on 8 vCPUs (AMD EPYC).", "rough r²SCAN bands, with their saddles and descents, in our DFT code, 18 runs (168 atoms): 84 to 2,108 s each on 8 vCPUs (AMD EPYC, Intel Xeon).", "r²SCAN saddle search and single point, in our DFT code, 4 runs (168 atoms): 240 to 317 s each on 8 vCPUs (AMD EPYC).", "single points in HSE06, DD-PBE0, HISS, with the search for lower states, in our DFT code (168 atoms): 58 s on one H100.", "HSE06 saddle search and single point, in our DFT code, 2 runs (168 atoms): 35 to 48 s each on one H200.", "r²SCAN relaxation and single point, in our DFT code, 3 runs (168 atoms): 185 to 252 s each on 8 vCPUs (AMD EPYC).", "single points in HSE06, DD-PBE0, HISS, with the search for lower states, in our DFT code, 5 runs (168 atoms): 37 to 66 s each on one H200.", "HSE06 relaxation and single point, in our DFT code, 3 runs (168 atoms): 24 to 29 s each on one H200.", "the whole cell's rough r²SCAN force constants, by finite differences, in our DFT code, 4 runs (168 atoms): 173 to 216 s each on one H200.", "HSE06 saddle search and single point, in our DFT code (168 atoms): 35 s on one H100."]}